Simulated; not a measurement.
{"series": "Adsorption of the methylchlorosilanes on Si(100)-(2×1), with one Cl on each dimer atom, beyond DFT", "what_changes": "the number of Cl", "about": "These values are gathered from the members' own records, and the series may have further members that aren't given here. A pair of members is compared in the methods that have both. The methods disagree on it if two put it in opposite orders, each by more than any stated margin, and it's otherwise too close to tell if one is within that margin. Signs are counted likewise. A percentage is null where the mean size is within the margin. Agreement between methods doesn't show that they're right.", "quantities": [{"quantity": "adsorption energy, in eV", "methods_and_checks": ["Plane-wave PAW DFT, with one adsorbate in a periodic slab's cell. A learned potential proposed the poses, r²SCAN+rVV10 relaxed the best, and the other functionals took its lowest structure, which they relaxed again on metals and left as it was elsewhere, so another form may be lower in them. Each value is for the lowest structure found in which the adsorbate stays whole, counted from the clean slab and the free adsorbate, and is negative for binding. A member that reacted in every start, or in effect in its lowest structure, is missing. Reactions weren't searched for and no barrier was calculated, so a member with no remark on a lower product may be only metastable too. Members can also differ in their cell, as each one's coverage shows, and unlike surfaces in their slab's thickness and in how fully they're ended. The methods beyond DFT are single points on r²SCAN+rVV10's structures. The RPA takes the whole slab and PBEsol's orbitals, and rSE adds renormalised single excitations. A CCSD(T)-corrected value is RPA+rSE's on the slab, or failing that r²SCAN+rVV10's, plus CCSD(T)'s difference from it on a capped cluster."], "members": [{"member": "SiMe3Cl", "note": "0.8 per nm²; no bond to the surface; in r²SCAN+rVV10 its class is unchecked against measurements; in CCSD(T) its class is unchecked against measurements", "CCSD(T)-corrected": -0.29, "RPA+rSE": -0.29, "RPA": -0.24, "r²SCAN+rVV10": -0.3, "rev-vdW-DF2": -0.28, "RPBE-D3": -0.29, "HSE06-D3": -0.36, "ωB97M-V": -0.34}, {"member": "SiCl4", "note": "0.8 per nm²; no bond to the surface; in r²SCAN+rVV10 its class is unchecked against measurements; in CCSD(T) its class is unchecked against measurements", "CCSD(T)-corrected": -0.28, "RPA+rSE": -0.28, "RPA": -0.23, "r²SCAN+rVV10": -0.28, "rev-vdW-DF2": -0.26, "RPBE-D3": -0.25, "HSE06-D3": -0.36, "ωB97M-V": -0.32}], "agreement": {"margin": 0.05, "all methods": {"on_each_member's_sign": {"agree": 2, "disagree": 0}, "on_each_pair's_order": {"agree": 0, "disagree": 0, "too_close_to_tell": 1}}, "RPA+rSE against CCSD(T)-corrected": {"on_each_member's_sign": {"agree": 2, "disagree": 0}, "on_each_pair's_order": {"agree": 0, "disagree": 0, "too_close_to_tell": 1}, "mean_difference": 0.0, "mean_absolute_difference_as_percent_of_the_mean_size": 0.0, "mean_absolute_difference_in_changes_between_members_as_percent_of_their_mean_size": null}, "RPA against CCSD(T)-corrected": {"on_each_member's_sign": {"agree": 2, "disagree": 0}, "on_each_pair's_order": {"agree": 0, "disagree": 0, "too_close_to_tell": 1}, "mean_difference": 0.05, "mean_absolute_difference_as_percent_of_the_mean_size": 17.5, "mean_absolute_difference_in_changes_between_members_as_percent_of_their_mean_size": null}, "r²SCAN+rVV10 against CCSD(T)-corrected": {"on_each_member's_sign": {"agree": 2, "disagree": 0}, "on_each_pair's_order": {"agree": 0, "disagree": 0, "too_close_to_tell": 1}, "mean_difference": -0.005, "mean_absolute_difference_as_percent_of_the_mean_size": 1.8, "mean_absolute_difference_in_changes_between_members_as_percent_of_their_mean_size": null}, "rev-vdW-DF2 against CCSD(T)-corrected": {"on_each_member's_sign": {"agree": 2, "disagree": 0}, "on_each_pair's_order": {"agree": 0, "disagree": 0, "too_close_to_tell": 1}, "mean_difference": 0.015, "mean_absolute_difference_as_percent_of_the_mean_size": 5.3, "mean_absolute_difference_in_changes_between_members_as_percent_of_their_mean_size": null}, "RPBE-D3 against CCSD(T)-corrected": {"on_each_member's_sign": {"agree": 2, "disagree": 0}, "on_each_pair's_order": {"agree": 0, "disagree": 0, "too_close_to_tell": 1}, "mean_difference": 0.015, "mean_absolute_difference_as_percent_of_the_mean_size": 5.3, "mean_absolute_difference_in_changes_between_members_as_percent_of_their_mean_size": null}, "HSE06-D3 against CCSD(T)-corrected": {"on_each_member's_sign": {"agree": 2, "disagree": 0}, "on_each_pair's_order": {"agree": 0, "disagree": 0, "too_close_to_tell": 1}, "mean_difference": -0.075, "mean_absolute_difference_as_percent_of_the_mean_size": 26.3, "mean_absolute_difference_in_changes_between_members_as_percent_of_their_mean_size": null}, "ωB97M-V against CCSD(T)-corrected": {"on_each_member's_sign": {"agree": 2, "disagree": 0}, "on_each_pair's_order": {"agree": 0, "disagree": 0, "too_close_to_tell": 1}, "mean_difference": -0.045, "mean_absolute_difference_as_percent_of_the_mean_size": 15.8, "mean_absolute_difference_in_changes_between_members_as_percent_of_their_mean_size": null}}}]}